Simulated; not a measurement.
{"series": "Bi clusters on Ru(0001), with a full layer of H in fcc hollows", "what_changes": "the number of atoms", "about": "These values are gathered from the members' own records, and the series may have further members that aren't given here. A pair of members is compared in the methods that have both. The methods disagree on it if two put it in opposite orders, each by more than any stated margin, and it's otherwise too close to tell if one is within that margin. Signs are counted likewise. A percentage is null where the mean size is within the margin. Agreement between methods doesn't show that they're right.", "quantities": [{"quantity": "heaped less flat, for the whole cluster (positive if flat is lower), in eV", "methods_and_checks": ["Slab DFT in our DFT code, on the lowest flat and heaped clusters that a search with learned potentials and DFT found. Each semilocal method relaxed those, and any hybrid's or VASP's values are single points. A positive binding is a gain. One that breaks or much stretches a bond of the slab counts as reacted, and is used only where no other was found, or where most clusters react. A cluster is heaped if an atom sits on top of others, or stands over 1.2 Å above one and clearly further from the slab, so an upright one counts. Any other is called flat, and can be tilted, puckered or even three-dimensional. Either may be a saddle. This method missed our own marks against measurements. In r²SCAN+rVV10, dimers' binding on metals had a median error of 47% (0.09 eV; always guessing the measured median gives 34%), too strong in 6 of 14, with the right sign in 10 of 11 changes over 0.1 eV. Lone atoms' binding, nearly all on metals, had a median error of 26% (0.53 eV; always guessing the measured median gives 15%), too strong in 21 of 26, with the right sign in 48 of 62 changes over 0.1 eV. Whether the flat cluster of six is the lower gave the observed wetting in 50 of 59 pairs, and wrongly said 'wets' in 9 and 'does not wet' in 0, while guessing that metals alone are wetted gets 50. No nitride, silica or passivated face was among these. The search can miss a form's lowest cluster, and the slab, its mesh or a sheet's cell can be too small. A search of twice the effort from another seed, on 25 random pairs whose surface mostly stays intact, ended over 0.1 eV lower for 8 of 129 structures and as much higher for 1 (by at most 1.2 eV, or 11% of that one's binding against free atoms). It found 6 forms that the first hadn't, and missed 3. With a denser mesh (and a metal one layer thicker) or a wider sheet, the binding per atom of 12 clusters of four against free atoms moved by at most 0.09 eV (2%). Heaped less flat moved by at most 0.11 eV (10% of its mean size), but for one case whose new search missed the lowest heap, by 2.0 eV."], "members": [{"member": "2 atoms", "note": "Its own record lists doubts.", "r²SCAN+rVV10": 2.47, "RPBE": 1.91, "PBEsol": 2.65}, {"member": "3 atoms", "note": "Its own record lists doubts.", "r²SCAN+rVV10": 2.51, "RPBE": 1.78, "PBEsol": 2.61}, {"member": "4 atoms", "note": "Its own record lists doubts.", "r²SCAN+rVV10": 1.54, "RPBE": 0.92, "PBEsol": 1.5}, {"member": "5 atoms", "note": "Its own record lists doubts.", "r²SCAN+rVV10": 0.88, "RPBE": 0.28, "PBEsol": 0.82}], "agreement": {"margin": 0.05, "all methods": {"on_each_member's_sign": {"agree": 4, "disagree": 0}, "on_each_pair's_order": {"agree": 5, "disagree": 0, "too_close_to_tell": 1}}, "RPBE against r²SCAN+rVV10": {"on_each_member's_sign": {"agree": 4, "disagree": 0}, "on_each_pair's_order": {"agree": 5, "disagree": 0, "too_close_to_tell": 1}, "mean_difference": -0.627, "mean_absolute_difference_as_percent_of_the_mean_size": 33.9, "mean_absolute_difference_in_changes_between_members_as_percent_of_their_mean_size": 9.1}, "PBEsol against r²SCAN+rVV10": {"on_each_member's_sign": {"agree": 4, "disagree": 0}, "on_each_pair's_order": {"agree": 5, "disagree": 0, "too_close_to_tell": 1}, "mean_difference": 0.045, "mean_absolute_difference_as_percent_of_the_mean_size": 5.1, "mean_absolute_difference_in_changes_between_members_as_percent_of_their_mean_size": 14.8}}}, {"quantity": "binding of the last atom, against a lone adatom, in eV", "methods_and_checks": ["Slab DFT in our DFT code, on the lowest flat and heaped clusters that a search with learned potentials and DFT found. Each semilocal method relaxed those, and any hybrid's or VASP's values are single points. A positive binding is a gain. One that breaks or much stretches a bond of the slab counts as reacted, and is used only where no other was found, or where most clusters react. A cluster is heaped if an atom sits on top of others, or stands over 1.2 Å above one and clearly further from the slab, so an upright one counts. Any other is called flat, and can be tilted, puckered or even three-dimensional. Either may be a saddle. This method missed our own marks against measurements. In r²SCAN+rVV10, dimers' binding on metals had a median error of 47% (0.09 eV; always guessing the measured median gives 34%), too strong in 6 of 14, with the right sign in 10 of 11 changes over 0.1 eV. Lone atoms' binding, nearly all on metals, had a median error of 26% (0.53 eV; always guessing the measured median gives 15%), too strong in 21 of 26, with the right sign in 48 of 62 changes over 0.1 eV. Whether the flat cluster of six is the lower gave the observed wetting in 50 of 59 pairs, and wrongly said 'wets' in 9 and 'does not wet' in 0, while guessing that metals alone are wetted gets 50. No nitride, silica or passivated face was among these. The search can miss a form's lowest cluster, and the slab, its mesh or a sheet's cell can be too small. A search of twice the effort from another seed, on 25 random pairs whose surface mostly stays intact, ended over 0.1 eV lower for 8 of 129 structures and as much higher for 1 (by at most 1.2 eV, or 11% of that one's binding against free atoms). It found 6 forms that the first hadn't, and missed 3. With a denser mesh (and a metal one layer thicker) or a wider sheet, the binding per atom of 12 clusters of four against free atoms moved by at most 0.09 eV (2%). Heaped less flat moved by at most 0.11 eV (10% of its mean size), but for one case whose new search missed the lowest heap, by 2.0 eV."], "members": [{"member": "2 atoms", "note": "The lone adatom has pushed an H beneath the metal's top layer. So a binding against lone adatoms counts that gain for every one of them, and doesn't say how atoms bind when they meet on the intact surface. Its own record lists doubts.", "r²SCAN+rVV10": -0.1, "RPBE": -0.13, "PBEsol": -0.07}, {"member": "3 atoms", "note": "The lone adatom has pushed an H beneath the metal's top layer. So a binding against lone adatoms counts that gain for every one of them, and doesn't say how atoms bind when they meet on the intact surface. Its own record lists doubts.", "r²SCAN+rVV10": -0.2, "RPBE": -0.2, "PBEsol": -0.17}, {"member": "4 atoms", "note": "The lone adatom has pushed an H beneath the metal's top layer. So a binding against lone adatoms counts that gain for every one of them, and doesn't say how atoms bind when they meet on the intact surface. Its own record lists doubts.", "r²SCAN+rVV10": -0.39, "RPBE": -0.4, "PBEsol": -0.31}, {"member": "5 atoms", "note": "The lone adatom has pushed an H beneath the metal's top layer. So a binding against lone adatoms counts that gain for every one of them, and doesn't say how atoms bind when they meet on the intact surface. Its own record lists doubts.", "r²SCAN+rVV10": -0.98, "RPBE": -0.96, "PBEsol": -1.0}], "agreement": {"margin": 0.05, "all methods": {"on_each_member's_sign": {"agree": 4, "disagree": 0}, "on_each_pair's_order": {"agree": 6, "disagree": 0}}, "RPBE against r²SCAN+rVV10": {"on_each_member's_sign": {"agree": 4, "disagree": 0}, "on_each_pair's_order": {"agree": 6, "disagree": 0}, "mean_difference": -0.005, "mean_absolute_difference_as_percent_of_the_mean_size": 3.6, "mean_absolute_difference_in_changes_between_members_as_percent_of_their_mean_size": 5.7}, "PBEsol against r²SCAN+rVV10": {"on_each_member's_sign": {"agree": 4, "disagree": 0}, "on_each_pair's_order": {"agree": 6, "disagree": 0}, "mean_difference": 0.03, "mean_absolute_difference_as_percent_of_the_mean_size": 9.6, "mean_absolute_difference_in_changes_between_members_as_percent_of_their_mean_size": 10.6}}}]}